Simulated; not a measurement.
{"material": "P2₁/c LaVO₄(001) on P-3m1 ZrSe₂(0001)", "family": "junctions of semiconductors and insulators", "design": {"substrate": "ZrSe2", "film": "LaVO4", "fit": 1}, "method": "One abrupt interface between two stoichiometric slabs in vacuum, at 0 K, with the film strained to the substrate. Indices are on the axes of each space group's standard setting. Each crystal was relaxed beforehand in r²SCAN+rVV10 in VASP. The learned potential PET-MAD ranked its faces and endings, and with D3 chose the arrangement, and but for magnetic metals and some other magnets set the film's thinning and inner displacements and each slab's far face, which DFT holds as they are. r²SCAN+rVV10 in our DFT code (PAW, 480 eV, dipole correction) relaxed up to 6 Å on each side of the interface, and the same atoms of each slab alone, for up to three pairs of endings. The values are those of the pair with the highest work of separation less the cost of its two cuts, which is the potential's less what the bare slabs gain in DFT. Band edges are those of the unstrained bulk crystals in HSE06, plus any spin–orbit shift from r²SCAN in VASP, lined up by the atoms' potentials in each slab's middle, and followed to the interface along any field there.", "check_against_measurements": {"summary": "The valence offsets were compared with published measurements on 103 pairs, whatever face was measured, and the conduction offsets on 40, many of them derived from measured gaps. They were 0.91 and 0.93 eV off (root mean square). Half of the valence offsets were within 0.38 eV, but 19 missed by over 1 eV, and the worst by 3.9 eV. Sorted afterwards, those with a face that is said to be made neutral by a partly filled plane, or with a warning of a field, did no better than predicting no change, and those with a gap of over 6 eV were about 1.2 eV off. The work and the dipole are unchecked. About a fifth of the library was added after this comparison: most of its magnets, ordered alloys and semimetals, every crystal of over 24 atoms, and those with Pr, Nd or a noble gas.", "properties": {"valence offset": {"bar": "missed, with a mean error in a change of 0.92 eV, against a bar of 0.35 and 1.76 for predicting no change", "least_change_taken_as_resolved": "0.95 eV"}, "conduction offset": {"bar": "missed, with a mean error in a change of 0.70 eV, against a bar of 0.35 and 1.42 for predicting no change", "least_change_taken_as_resolved": "0.95 eV"}}}, "warnings": ["Nothing tests how far the two crystals would react in time, or whether this interface could be grown. Other faces, endings or oxygen contents can give very different values."], "substrate": {"formula": "ZrSe2", "space_group": "P-3m1", "lattice_lengths_A": [3.796, 3.796, 6.192], "face": "(0001)", "cells_in_the_ending": 1, "outer_planes_before_relaxing": "Se, Zr at 1.6 Å", "on_the_relaxed_bare_face": "each element's outermost atom lies at a depth of 0.0 Å for Se and 1.6 Å for Zr", "hse06_gap_eV": 0.85, "r2scan_rvv10_gap_without_spin_orbit_coupling_eV": 0.6, "spin_orbit_coupling_included": true, "bare_ionisation_energy_eV": 5.94, "bare_electron_affinity_eV": 5.1}, "film": {"formula": "LaVO4", "space_group": "P2_1/c", "lattice_lengths_A": [6.707, 7.258, 8.361], "face": "(001)", "cells_in_the_ending": 1, "outer_planes_before_relaxing": "O, O₂ at 0.7 Å, LaV at 1.3 Å, LaO₂ at 1.6 Å", "on_the_relaxed_bare_face": "each element's outermost atom lies at a depth of 0.0 Å for O, 1.0 Å for V and 1.4 Å for La", "note": "The lattice lengths are the unstrained crystal's, and the bare levels the strained film's.", "hse06_gap_eV": 5.12, "r2scan_rvv10_gap_without_spin_orbit_coupling_eV": 3.9, "spin_orbit_coupling_included": true, "bare_ionisation_energy_eV": 8.58, "bare_electron_affinity_eV": 3.46}, "fit": "1 cell of LaVO₄(001) on 4 of ZrSe₂(0001), with [100] along [1-100], in 49.9 Å² and 120 atoms; the film is strained by +4.6% and −2.0% in the plane and −0.7% along its normal", "values": {"valence_offset_eV": -2.49, "conduction_offset_eV": 1.78, "work_of_separation_J_per_m2": 0.32, "shortest_distance_across_A": 2.94, "interface_dipole_eV": 0.14, "alignment": "straddling (type I), with the lower conduction edge in ZrSe₂ and the higher valence edge in ZrSe₂"}, "standard_errors": {}, "definitions": {"valence_offset_eV": "The film's valence edge less the substrate's.", "conduction_offset_eV": "The film's conduction edge less the substrate's.", "work_of_separation_J_per_m2": "The energy to part the interface into two relaxed slabs, with the film still strained.", "shortest_distance_across_A": "The shortest distance between an atom of the substrate and one of the film.", "interface_dipole_eV": "How far joining raises the film's levels against the substrate's, from where a common vacuum level puts them."}, "search": ["the learned potential PET-MAD, with D3's dispersion, relaxed 32 placings, and has a work of separation of 0.35 J/m² for this one", "ZrSe₂ ends, before relaxing and in one cell of its face, in Se, Zr at 1.6 Å", "LaVO₄ ends, before relaxing and in one cell of its face, in O, O₂ at 0.7 Å, LaV at 1.3 Å, LaO₂ at 1.6 Å"], "other_endings": [], "bonding": "shortest distance across 2.94 Å (O–Se, the film's atom first); contacts within 1.17 times their covalent radii and 0.7 Å of both atoms' shortest: La–Se 2.0 per nm² at 3.52 Å", "structure": {"cell_A": [[0.0, 6.575, 0.0], [-7.592, 0.0, 0.0], [0.0, 0.0, 57.6]], "symbols": "Se Zr Se Se Zr Se Se Zr Se Se Zr Se Se Zr Se Se Zr Se Se Zr Se Se Zr Se Se Zr Se Se Zr Se Se Zr Se Se Zr Se Se Zr Se Se Zr Se Se Zr Se Se Zr Se O O O V La O O La V O O O O O O V La O O La V O O O O O O V La O O La V O O O O O O V La O O La V O O O O O O V La O O La V O O O O O O V La O O La V O O O", "substrate_atoms": 48, "positions_from_the_learned_potential_A": [[-1.9, 1.1, 7.06], [-3.8, 6.57, 8.62], [-3.8, 2.19, 10.18], [-1.9, 1.1, 13.2], [-3.8, 0.0, 14.76], [-3.8, 2.19, 16.33], [-1.9, 1.1, 19.39], [-3.8, 0.0, 20.96], [-3.8, 2.19, 22.52], [-1.91, 1.08, 25.54], [-3.81, 0.02, 27.13], [-3.81, 2.22, 28.61], [-3.79, 4.38, 7.06], [-5.7, 3.28, 8.62], [-5.7, 5.48, 10.18], [-3.8, 4.38, 13.2], [-5.69, 3.29, 14.76], [-5.69, 5.48, 16.33], [-3.8, 4.38, 19.39], [-5.69, 3.29, 20.96], [-5.69, 5.48, 22.52], [-3.8, 4.43, 25.53], [-5.7, 3.3, 27.06], [-5.71, 5.48, 28.71], [-5.69, 1.1, 7.06], [-0.0, 6.57, 8.62], [-0.0, 2.19, 10.18], [-5.69, 1.1, 13.2], [0.0, 0.0, 14.76], [-0.0, 2.19, 16.33], [-5.69, 1.1, 19.39], [0.0, 0.0, 20.96], [-0.0, 2.19, 22.52], [-5.7, 1.09, 25.54], [-0.0, 0.03, 27.12], [-7.59, 2.23, 28.6], [-7.59, 4.38, 7.06], [-1.9, 3.28, 8.62], [-1.9, 5.48, 10.18], [-0.0, 4.38, 13.2], [-1.9, 3.29, 14.76], [-1.9, 5.48, 16.33], [-0.0, 4.38, 19.39], [-1.9, 3.29, 20.96], [-1.9, 5.48, 22.52], [-0.01, 4.43, 25.53], [-1.91, 3.28, 27.06], [-1.9, 5.47, 28.69], [-7.34, 0.97, 50.54], [-5.82, 5.14, 49.84], [-3.13, 0.46, 50.0], [-7.09, 6.23, 49.49], [-7.1, 2.9, 49.14], [-4.6, 2.75, 49.09], [-0.82, 5.12, 49.26], [-3.36, 4.95, 48.8], [-3.34, 1.6, 48.81], [-6.71, 0.6, 48.09], [-1.96, 2.61, 48.49], [-3.62, 0.61, 47.44], [-5.2, 4.9, 47.14], [-7.07, 2.89, 46.64], [-2.36, 4.64, 46.6], [-5.74, 3.79, 45.99], [-5.72, 0.48, 45.91], [-0.77, 0.32, 45.71], [-4.54, 2.65, 45.58], [-1.97, 2.47, 45.5], [-2.0, 5.76, 45.35], [-6.2, 4.87, 44.76], [-3.32, 0.11, 44.76], [-1.56, 4.71, 44.11], [-7.57, 2.46, 43.91], [-5.81, 0.48, 43.25], [-2.94, 2.3, 43.25], [-7.12, 1.41, 42.66], [-7.18, 4.67, 42.51], [-4.54, 4.49, 42.36], [-0.77, 0.27, 42.27], [-3.38, 0.11, 42.14], [-3.31, 3.37, 41.98], [-6.67, 2.5, 41.43], [-1.98, 4.31, 41.41], [-3.77, 2.29, 40.75], [-5.36, 0.09, 40.54], [-7.14, 4.64, 39.88], [-2.46, 6.45, 39.86], [-5.82, 5.58, 39.31], [-5.76, 2.27, 39.15], [-0.76, 2.1, 39.02], [-4.59, 4.46, 38.93], [-1.95, 4.27, 38.78], [-2.0, 0.97, 38.63], [-6.2, 0.07, 38.03], [-3.32, 1.89, 38.04], [-1.56, 6.48, 37.38], [-7.57, 4.24, 37.18], [-5.81, 2.26, 36.52], [-2.94, 4.08, 36.52], [-7.13, 3.19, 35.93], [-7.16, 6.48, 35.77], [-4.58, 6.3, 35.7], [-0.76, 2.06, 35.58], [-3.44, 1.9, 35.4], [-3.38, 5.15, 35.29], [-6.75, 4.32, 34.69], [-2.03, 6.01, 34.64], [-3.94, 4.03, 34.16], [-5.55, 1.75, 33.84], [-7.15, 6.33, 32.73], [-2.43, 1.73, 33.27], [-5.77, 0.77, 32.46], [-5.76, 4.01, 32.43], [-0.7, 3.79, 32.12], [-4.5, 6.2, 32.22], [-2.03, 6.0, 32.12], [-2.04, 2.69, 31.9], [-5.93, 1.92, 31.26], [-3.3, 3.77, 31.51], [-1.77, 1.41, 30.83]], "relaxed_positions_A": [[-1.9, 1.1, 7.06], [-3.8, 6.57, 8.62], [-3.8, 2.19, 10.18], [-1.9, 1.1, 13.2], [-3.8, 0.0, 14.76], [-3.8, 2.19, 16.33], [-1.9, 1.1, 19.39], [-3.8, 0.0, 20.96], [-3.8, 2.19, 22.52], [-1.91, 1.07, 25.55], [-3.81, 0.01, 27.14], [-3.82, 2.2, 28.64], [-3.79, 4.38, 7.06], [-5.7, 3.28, 8.62], [-5.7, 5.48, 10.18], [-3.8, 4.38, 13.2], [-5.69, 3.29, 14.76], [-5.69, 5.48, 16.33], [-3.8, 4.38, 19.39], [-5.69, 3.29, 20.96], [-5.69, 5.48, 22.52], [-3.8, 4.4, 25.54], [-5.7, 3.28, 27.08], [-5.71, 5.47, 28.71], [-5.69, 1.1, 7.06], [-0.0, 6.57, 8.62], [-0.0, 2.19, 10.18], [-5.69, 1.1, 13.2], [0.0, 0.0, 14.76], [0.0, 2.19, 16.33], [-5.69, 1.1, 19.39], [0.0, 0.0, 20.96], [0.0, 2.19, 22.52], [-5.7, 1.07, 25.54], [-0.01, 0.02, 27.12], [-7.59, 2.21, 28.62], [-7.59, 4.38, 7.06], [-1.9, 3.28, 8.62], [-1.9, 5.48, 10.18], [0.0, 4.38, 13.2], [-1.9, 3.29, 14.76], [-1.9, 5.48, 16.33], [0.0, 4.38, 19.39], [-1.9, 3.29, 20.96], [-1.9, 5.48, 22.52], [-0.02, 4.4, 25.53], [-1.91, 3.27, 27.08], [-1.9, 5.46, 28.69], [-7.32, 0.96, 50.58], [-5.8, 5.13, 49.88], [-3.12, 0.45, 50.04], [-7.07, 6.23, 49.53], [-7.08, 2.89, 49.17], [-4.58, 2.74, 49.13], [-0.8, 5.11, 49.3], [-3.34, 4.95, 48.84], [-3.32, 1.6, 48.84], [-6.69, 0.6, 48.13], [-1.95, 2.6, 48.52], [-3.6, 0.6, 47.48], [-5.18, 4.9, 47.17], [-7.05, 2.89, 46.68], [-2.34, 4.63, 46.63], [-5.73, 3.79, 46.03], [-5.7, 0.47, 45.94], [-0.75, 0.32, 45.74], [-4.52, 2.65, 45.62], [-1.95, 2.47, 45.54], [-1.98, 5.76, 45.38], [-6.18, 4.86, 44.8], [-3.3, 0.1, 44.8], [-1.55, 4.7, 44.15], [-7.55, 2.45, 43.94], [-5.79, 0.48, 43.29], [-2.92, 2.3, 43.29], [-7.11, 1.4, 42.7], [-7.16, 4.67, 42.54], [-4.52, 4.48, 42.39], [-0.76, 0.27, 42.31], [-3.36, 0.1, 42.18], [-3.29, 3.36, 42.01], [-6.65, 2.49, 41.46], [-1.97, 4.31, 41.44], [-3.75, 2.28, 40.78], [-5.34, 0.09, 40.57], [-7.13, 4.64, 39.92], [-2.44, 6.44, 39.9], [-5.8, 5.58, 39.35], [-5.74, 2.27, 39.18], [-0.75, 2.1, 39.05], [-4.57, 4.45, 38.96], [-1.94, 4.27, 38.81], [-1.99, 0.96, 38.66], [-6.18, 0.06, 38.07], [-3.3, 1.88, 38.07], [-1.55, 6.48, 37.42], [-7.55, 4.23, 37.21], [-5.79, 2.25, 36.56], [-2.92, 4.08, 36.56], [-7.11, 3.19, 35.96], [-7.14, 6.48, 35.82], [-4.56, 6.3, 35.72], [-0.75, 2.06, 35.61], [-3.43, 1.9, 35.45], [-3.35, 5.15, 35.32], [-6.72, 4.33, 34.72], [-2.0, 6.01, 34.68], [-3.92, 4.04, 34.17], [-5.55, 1.75, 33.88], [-7.16, 6.33, 32.73], [-2.44, 1.74, 33.28], [-5.78, 0.78, 32.48], [-5.77, 4.02, 32.48], [-0.72, 3.8, 32.13], [-4.5, 6.22, 32.24], [-2.02, 6.02, 32.16], [-2.05, 2.7, 31.91], [-5.94, 1.94, 31.29], [-3.32, 3.77, 31.51], [-1.77, 1.41, 30.84]], "largest_force_eV_per_A": 0.042}, "notes_on_the_results": {"warnings": ["In the slab of LaVO₄, the elements' potentials have shifted from the bulk's by amounts that differ by 0.25 eV, and their mean places its edges."]}, "run_times": ["structure search with the learned potential PET-MAD and D3 (120 atoms): 307 s on 16 vCPUs (AMD EPYC).", "r²SCAN+rVV10 potentials and edges of a bulk crystal in our DFT code, 2 runs (3 to 24 atoms): 6 to 20 s each on 16 vCPUs (AMD EPYC).", "HSE06 band edges of a bulk crystal in our DFT code (3 atoms): 7 s on 16 vCPUs (AMD EPYC).", "HSE06 band edges of a bulk crystal in our DFT code (24 atoms): 9 s on 60 vCPUs (AMD EPYC).", "r²SCAN+rVV10 relaxation of a slab in our DFT code, 3 runs (48 to 120 atoms): 39 to 523 s each on 16 vCPUs (AMD EPYC).", "r²SCAN+rVV10 single point of a slab in our DFT code, 3 runs (48 to 120 atoms): 37 to 173 s each on 16 vCPUs (AMD EPYC)."]}